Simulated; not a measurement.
{"formula": "Ba3PdGa2", "space_group": "C2/c", "property": "Bader charges", "method": {"name": "r²SCAN, with Bader's analysis of the density", "program": "our DFT code", "known_error": "In our tests on over 100 crystals, our DFT code's and VASP's mean charges of an element differed by 0.01 e in the median, and by about 0.3 e at most, in perchlorates, where our DFT code's match a calculation with all the electrons."}, "notes": ["A Bader charge is not an oxidation state: in a salt it's usually smaller, and in an alloy it also counts how the atoms share the space.", "Our own script averages the atoms' charges, and gives any maximum of the density on a bond between two like atoms of a non-metal or metalloid to those atoms.", "Electrons between the atoms, as in an electride, count as an atom's unless the density has a maximum there."], "values": {"mean_charges_e": {"Ba": 1.07, "Pd": -1.31, "Ga": -0.95}, "mean_basin_volumes_Å3": {"Ba": 33.1, "Pd": 34.3, "Ga": 34.3}}, "structure": {"cell": {"a": 10.732, "b": 11.032, "c": 7.062, "beta": 104.57}, "sites": [["Ba", "4e", 0, 0.0896, 0.25], ["Ba", "8f", 0.1589, 0.3932, 0.0604], ["Pd", "4e", 0, 0.7911, 0.25], ["Ga", "8f", 0.1692, 0.2891, 0.584]], "relaxed_in": "r²SCAN", "starting_structure": "a guess, made by putting other elements into another crystal's structure, and relaxing or resizing it with learned potentials"}, "ground_state": {"method": "r²SCAN", "program": "our DFT code", "energy_above_hull_meV_per_atom": 15, "magnetic_order": "none"}, "run_times": {"this_property": ["Our DFT code, r²SCAN single point with Bader charges (12 atoms, 240 k-points): 26 s on 16 vCPUs (AMD EPYC)."]}}